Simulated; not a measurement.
{"formula": "SnSb6Te10", "space_group": "R-3m", "property": "infrared spectrum", "method": {"name": "r²SCAN+rVV10, from the harmonic vibrations at Γ and the Born charges, with the response to a field in r²SCAN", "program": "dft", "known_error": "In our tests of r²SCAN on 200 measured infrared and Raman lines of 41 crystals, half of the frequencies were within 1.6% and nine in ten within 7%, soft ones worst, but no intensity was compared with a measurement."}, "notes": ["By symmetry, the optical modes are 8A1g + 8Eg, seen in Raman spectra alone; and 8A2u + 8Eu, seen in infrared spectra alone.", "Only a few kinds of bond are examined in naming a mode's motion, so it may also stretch others.", "The lines are at their harmonic, transverse frequencies. Stability away from Γ wasn't calculated. Intensities are areas, averaged over directions and for a mole of the formula as it's written. A relative one has the largest as 100, and is null where symmetry forbids the line. Brackets give the direction of the field that is absorbed. Only the main shares of the kinetic energy are given.", "The remaining notes are on the crystal's structure and ground state.", "The ground state's band edges weren't searched for again with spin–orbit coupling, so its gap with that may be too wide. The ground state's two gaps alone don't show whether spin–orbit coupling has inverted the bands.", "Without spin–orbit coupling, a narrow gap in r²SCAN+rVV10 of a compound of Sb, Te, Hg or Tl can be too wide as well as too narrow.", "With spin–orbit coupling a gap in r²SCAN+rVV10 is usually too narrow, unless the bands are inverted, so it needn't be nearer the real one than the gap without."], "caution": "Some of these results are doubtful; see the notes after them.", "values": {"infrared_active_lines": 16, "strongest_line_cm-1": null}, "structure": {"cell": {"a": 4.307, "c": 103.674}, "sites": [["Sn", "3a", 0, 0, 0], ["Sb", "6c", 0, 0, 0.2351], ["Sb", "6c", 0, 0, 0.2959], ["Sb", "6c", 0, 0, 0.4696], ["Te", "6c", 0, 0, 0.0536], ["Te", "6c", 0, 0, 0.1172], ["Te", "6c", 0, 0, 0.1808], ["Te", "6c", 0, 0, 0.3516], ["Te", "6c", 0, 0, 0.4153]], "relaxed_in": "r²SCAN+rVV10", "starting_structure": "a guess, made by putting other elements into another crystal's structure, and relaxing or resizing it with learned potentials"}, "ground_state": {"method": "r²SCAN+rVV10", "program": "dft", "energy_above_hull_meV_per_atom": 0, "magnetic_order": "none"}, "notes_on_the_results": {"notes": ["In r²SCAN+rVV10 the least direct gap is only 0.28 eV, under our limit of 0.3 eV, below which the response to a field may not be converged. So the spectrum's numbers are only as calculated, and none but the number of lines counts as a value.", "The Born charges, as means over directions and each element's atoms, are 6.06 for Sn, 7.48 for Sb and −5.10 for Te. A line's dipole needn't follow from the mean Born charges, since their principal values run from 4.67 to 6.76 for Sn, from 3.43 to 9.98 for Sb and from −6.89 to −1.00 for Te.", "The lowest frequency is too near zero to tell whether the crystal would distort, since for such a vibration a real one under 20 cm⁻¹ can't be told from an imaginary one.", "Spin–orbit coupling more than halves the gap in r²SCAN+rVV10, so these values, which leave it out, may be far off."]}, "run_times": {"this_property": ["r²SCAN+rVV10 finite-difference Γ-point phonons with their ground state (17 atoms, 100 k-points): 5.0 min on 16 vCPUs (Intel Xeon).", "r²SCAN DFPT permittivity and Born charges with their ground state (17 atoms, 100 k-points, 675-point k-mesh for the density and further k-points of its own for the field's response): 11 min on 16 vCPUs (Intel Xeon).", "Together these used 4.3 vCPU-hours."]}}